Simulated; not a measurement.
{"material": "Pm-3m TbHg(110) on Fm-3m PbSe(110)", "family": "metals on semiconductors and insulators", "design": {"substrate": "PbSe", "film": "TbHg", "fit": 1}, "method": "One abrupt interface between two stoichiometric slabs in vacuum, at 0 K, with the film strained to the substrate. Indices are on the axes of each space group's standard setting. Each crystal was relaxed beforehand in r²SCAN+rVV10 in VASP. The learned potential PET-MAD ranked its faces and endings, and with D3 chose the arrangement, and but for magnetic metals and some other magnets set the film's thinning and inner displacements and each slab's far face, which DFT holds as they are. r²SCAN+rVV10 in our DFT code (PAW, 480 eV, dipole correction) relaxed up to 6 Å on each side of the interface, and the same atoms of each slab alone, for up to three pairs of endings. The values are those of the pair with the highest work of separation less the cost of its two cuts, which is the potential's less what the bare slabs gain in DFT. Band edges are those of the unstrained bulk crystals in HSE06, plus any spin–orbit shift, lined up by the atoms' potentials in each slab's middle, and followed to the interface along any field there. The spin–orbit shifts of PbSe are HSE06's own, on that build. They're how far the whole zone's edges move, against the mean potential, when the coupling is turned on.", "check_against_measurements": {"summary": "The barriers were compared with published measurements on 249 pairs, whatever face was measured and with a pair's two barriers related by its measured gap, and were 0.45 eV off for electrons and 0.53 for holes (root mean square), with the largest misses on wide gaps. Their differences between two substrates under one metal beat predicting none, though for electrons only narrowly without the gaps of over 5 eV, but those between two metals on one substrate didn't: they were 0.44 eV off against 0.38, though 70% of those measured at 0.2 eV or more had the right sign. The works were compared with those of 62 pairs, mostly from liquid drops on ceramics or glass and then raised by 28% (the median by which the solid metals' calculated surface energies exceed their liquids' measured surface tensions), and were 0.76 J/m² too high on average, most of all on nitrides, SiC and diamond, and their differences were worse than predicting none (1.04 against 0.54 J/m²). The dipole is unchecked. Where two metals' barriers were calculated to differ by 0.65 eV or more, the measured difference was typically a third of that, so a ranking of metals is the calculation's, and may not hold in real contacts. The 25 electron barriers that were calculated at 0.6 eV or less, with 1.5 eV or more for holes, were 0.5 eV too low on average. About a fifth of the library was added after this comparison: most of its magnets, ordered alloys and semimetals, every crystal of over 24 atoms, and those with Pr, Nd or a noble gas. Eleven electron barriers with those metals, seven of them Cr's, were then 0.77 eV off, or 0.43 without Cr on BN, which was 2.2 eV too low. Three more were stopped unfinished.", "properties": {"electron barrier": {"bar": "missed, with an error in a change of substrate of 0.63 eV, against a bar of 0.40 and 1.31 for predicting no change", "least_change_taken_as_resolved": "0.65 eV"}, "hole barrier": {"bar": "missed, with an error in a change of substrate of 0.80 eV, against a bar of 0.40 and 1.71 for predicting no change", "least_change_taken_as_resolved": "0.8 eV"}}, "failed": {"a barrier's change between two metals on one substrate": "an error of 0.44 eV, against a bar of 0.40 and 0.38 for predicting no change", "work of separation": "an error in a change of 1.04 J/m², against a bar of 0.45 and 0.54 for predicting no change"}}, "known_limit": "Against measurements of liquid metals on crystals with a gap, this method's works of separation did worse than predicting no change. They are those of ideal, clean faces, and can be many times the measured ones, above all on diamond, SiC and nitrides. Where our DFT code holds a lanthanide's 4f shell in the core, it uses pslibrary's PAW files with an added f projector. That projector was set by agreement with VASP, so a repeat in VASP isn't wholly independent. Our DFT code often warns that a k-mesh, which is shifted off Γ, lacks the crystal's symmetry. For 107 bulk crystals with that warning, the HSE06 gaps were within 0.1 eV of VASP's. Its effect on the slabs is untested.", "warnings": ["The 4f electrons of Tb are held in the core, as for a trivalent atom, by pslibrary's PAW files with an added f projector that was set by agreement with VASP.", "Nothing tests how far the two crystals would react in time, or whether this interface could be grown. Other faces, endings or oxygen contents can give very different values."], "caution": "Some of these results are doubtful; see the notes after them.", "substrate": {"formula": "PbSe", "space_group": "Fm-3m", "lattice_lengths_A": [6.145, 6.145, 6.145], "face": "(110)", "cells_in_the_ending": 1, "outer_planes_before_relaxing": "PbSe, PbSe at 2.2 Å", "on_the_relaxed_bare_face": "each element's outermost atom lies at a depth of 0.0 Å for Se and 0.1 Å for Pb", "hse06_gap_eV": 0.15, "r2scan_rvv10_gap_without_spin_orbit_coupling_eV": 0.57, "spin_orbit_coupling_included": true, "bare_ionisation_energy_eV": 4.66, "bare_electron_affinity_eV": 4.5}, "film": {"formula": "TbHg", "space_group": "Pm-3m", "lattice_lengths_A": [3.695, 3.695, 3.695], "face": "(110)", "cells_in_the_ending": 1, "outer_planes_before_relaxing": "TbHg, TbHg at 2.6 Å", "on_the_relaxed_bare_face": "each element's outermost atom lies at a depth of 0.0 Å for Tb and 0.0 Å for Hg", "note": "The lattice lengths are the unstrained crystal's, and the bare levels the strained film's.", "bare_work_function_eV": 3.7}, "fit": "4 cells of TbHg(110) on 3 of PbSe(110), with [001] along [1-1-2], in 80.1 Å² and 106 atoms; the film is strained by +1.8% and +1.8% in the plane and −1.4% along its normal", "values": {"electron_barrier_eV": null, "hole_barrier_eV": null, "work_of_separation_J_per_m2": 1.42, "shortest_distance_across_A": 2.81, "interface_dipole_eV": null}, "standard_errors": {"electron_barrier_eV": null, "hole_barrier_eV": null, "interface_dipole_eV": null}, "definitions": {"electron_barrier_eV": "The substrate's conduction edge less the Fermi level.", "hole_barrier_eV": "The Fermi level less the substrate's valence edge.", "work_of_separation_J_per_m2": "The energy to part the interface into two relaxed slabs, with the film still strained.", "shortest_distance_across_A": "The shortest distance between an atom of the substrate and one of the film.", "interface_dipole_eV": "How far joining raises the film's levels against the substrate's, from where a common vacuum level puts them.", "standard_errors": "Rough allowances for tied endings, a field in a slab, charge in r²SCAN's bands or a semimetal's gap on the k-mesh. They aren't statistical, and leave out the method's own error."}, "search": ["the learned potential PET-MAD, with D3's dispersion, relaxed 32 placings, and has a work of separation of 1.40 J/m² for this one", "PbSe ends, before relaxing and in one cell of its face, in PbSe, PbSe at 2.2 Å", "TbHg ends, before relaxing and in one cell of its face, in TbHg, TbHg at 2.6 Å", "the potential has no spin, and was given Y in place of Tb"], "other_endings": [], "bonding": "shortest distance across 2.81 Å (Tb–Se, the film's atom first); contacts within 1.17 times their covalent radii and 0.7 Å of both atoms' shortest: Tb–Se 7.5 per nm² at 2.81–2.97 Å, Hg–Pb 2.5 per nm² at 3.01–3.04 Å, Tb–Pb 7.5 per nm² at 3.33–3.61 Å", "structure": {"cell_A": [[4.345, 6.145, 0.0], [-8.69, 6.145, 0.0], [0.0, 0.0, 48.0]], "symbols": "Pb Se Pb Se Pb Se Pb Se Pb Se Pb Se Pb Se Pb Se Pb Se Pb Se Pb Se Pb Se Pb Se Pb Se Pb Se Pb Se Pb Se Pb Se Pb Se Pb Se Pb Se Pb Se Pb Se Pb Se Pb Se Pb Se Pb Se Pb Se Pb Se Pb Se Pb Se Pb Se Pb Se Tb Hg Tb Hg Tb Hg Tb Hg Tb Hg Tb Hg Tb Hg Tb Hg Tb Hg Tb Hg Tb Hg Tb Hg Tb Hg Tb Hg Tb Hg Tb Hg Tb Hg Tb Hg Tb Hg Tb Hg", "substrate_atoms": 66, "positions_from_the_learned_potential_A": [[-4.34, 6.34, 6.76], [-4.35, 9.13, 6.72], [-2.18, 9.23, 8.67], [-2.17, 6.14, 8.69], [-4.34, 6.17, 11.07], [-4.34, 9.18, 11.08], [-2.17, 9.22, 13.16], [-2.17, 6.14, 13.16], [-4.35, 6.14, 15.33], [-4.35, 9.22, 15.33], [-2.17, 9.22, 17.5], [-2.17, 6.14, 17.5], [-4.35, 6.14, 19.67], [-4.35, 9.22, 19.67], [-2.17, 9.22, 21.85], [-2.17, 6.14, 21.85], [-4.32, 6.14, 24.04], [-4.28, 9.21, 24.18], [-2.18, 9.2, 26.23], [-2.12, 6.14, 26.17], [-4.56, 6.15, 28.72], [-4.84, 9.17, 28.79], [0.0, 0.2, 6.76], [-0.0, 2.99, 6.72], [2.17, 3.08, 8.67], [-6.52, 6.14, 8.69], [0.0, 0.03, 11.07], [0.0, 3.04, 11.08], [2.17, 3.07, 13.16], [-6.52, 6.14, 13.16], [0.0, 0.0, 15.33], [0.0, 3.07, 15.33], [2.17, 3.07, 17.5], [-6.52, 6.14, 17.5], [0.0, 0.0, 19.67], [0.0, 3.07, 19.67], [2.17, 3.07, 21.85], [-6.52, 6.14, 21.85], [-8.67, 6.16, 24.01], [-0.01, 3.07, 24.05], [2.13, 3.08, 26.26], [-6.54, 6.15, 26.06], [-8.51, 6.17, 28.24], [-0.03, 3.09, 28.53], [0.0, 6.34, 6.76], [-0.0, 9.13, 6.72], [-2.18, 3.08, 8.67], [2.17, 6.14, 8.69], [0.0, 6.17, 11.07], [0.0, 9.18, 11.08], [-2.17, 3.07, 13.16], [2.17, 6.14, 13.16], [0.0, 6.14, 15.33], [-4.35, 3.07, 15.33], [-2.17, 3.07, 17.5], [2.17, 6.14, 17.5], [0.0, 6.14, 19.67], [-4.35, 3.07, 19.67], [-2.17, 3.07, 21.85], [2.17, 6.14, 21.85], [-0.02, 6.13, 24.05], [-0.08, 9.21, 24.19], [-2.14, 3.08, 26.26], [2.18, 6.14, 26.22], [0.02, 6.13, 28.21], [-3.96, 3.14, 28.76], [-6.59, 7.69, 41.23], [-3.33, 7.7, 41.28], [-4.41, 6.16, 38.7], [-5.5, 9.23, 38.71], [-6.58, 7.69, 36.13], [-3.33, 7.69, 36.13], [-4.4, 6.16, 33.5], [-5.55, 9.1, 33.45], [-6.87, 8.01, 30.57], [-3.1, 7.46, 31.09], [-2.24, 4.62, 41.23], [1.02, 4.62, 41.28], [-0.07, 3.09, 38.7], [-1.15, 6.16, 38.71], [-2.24, 4.62, 36.13], [1.02, 4.62, 36.13], [-0.08, 3.08, 33.52], [-1.15, 6.09, 33.55], [-1.95, 4.33, 30.5], [1.09, 4.9, 31.21], [-4.41, 10.76, 41.23], [-5.5, 4.62, 41.28], [-2.24, 9.23, 38.7], [-7.67, 6.16, 38.71], [-4.41, 10.77, 36.13], [-5.5, 4.62, 36.13], [-2.25, 9.21, 33.61], [-7.65, 6.24, 33.55], [-4.35, 10.68, 31.08], [-5.7, 4.77, 31.17], [-0.07, 7.69, 41.23], [-1.15, 1.55, 41.28], [2.11, 6.16, 38.7], [-3.32, 3.09, 38.71], [-0.07, 7.69, 36.13], [-1.15, 1.55, 36.13], [2.11, 6.15, 33.71], [-3.25, 3.23, 33.44], [-0.12, 7.79, 31.07], [-1.23, 1.27, 31.18]], "relaxed_positions_A": [[-4.34, 6.34, 6.76], [-4.35, 9.13, 6.72], [-2.18, 9.23, 8.67], [-2.17, 6.14, 8.69], [-4.34, 6.17, 11.07], [-4.34, 9.18, 11.08], [-2.17, 9.22, 13.16], [-2.17, 6.14, 13.16], [-4.35, 6.14, 15.33], [-4.35, 9.22, 15.33], [-2.17, 9.22, 17.5], [-2.17, 6.14, 17.5], [-4.35, 6.14, 19.67], [-4.35, 9.22, 19.67], [-2.17, 9.22, 21.85], [-2.17, 6.14, 21.85], [-4.34, 6.14, 24.08], [-4.26, 9.21, 24.15], [-2.18, 9.21, 26.24], [-2.15, 6.13, 26.19], [-4.47, 6.13, 28.8], [-4.84, 9.2, 28.75], [0.0, 0.2, 6.76], [-0.0, 2.99, 6.72], [2.17, 3.08, 8.67], [-6.52, 6.14, 8.69], [0.0, 0.03, 11.07], [0.0, 3.04, 11.08], [2.17, 3.07, 13.16], [-6.52, 6.14, 13.16], [0.0, 0.0, 15.33], [0.0, 3.07, 15.33], [2.17, 3.07, 17.5], [-6.52, 6.14, 17.5], [0.0, 0.0, 19.67], [0.0, 3.07, 19.67], [2.17, 3.07, 21.85], [-6.52, 6.14, 21.85], [-8.64, 6.14, 24.01], [-0.0, 3.07, 24.01], [2.14, 3.06, 26.17], [-6.53, 6.16, 26.13], [-8.69, 6.17, 28.21], [-0.04, 3.08, 28.38], [0.0, 6.34, 6.76], [-0.0, 9.13, 6.72], [-2.18, 3.08, 8.67], [2.17, 6.14, 8.69], [0.0, 6.17, 11.07], [0.0, 9.18, 11.08], [-2.17, 3.07, 13.16], [2.17, 6.14, 13.16], [0.0, 6.14, 15.33], [-4.35, 3.07, 15.33], [-2.17, 3.07, 17.5], [2.17, 6.14, 17.5], [0.0, 6.14, 19.67], [-4.35, 3.07, 19.67], [-2.17, 3.07, 21.85], [2.17, 6.14, 21.85], [-0.05, 6.14, 24.04], [-0.11, 9.22, 24.15], [-2.16, 3.09, 26.16], [2.19, 6.14, 26.12], [0.08, 6.1, 28.19], [-3.94, 3.08, 28.7], [-6.59, 7.7, 41.28], [-3.33, 7.7, 41.32], [-4.42, 6.17, 38.75], [-5.5, 9.24, 38.76], [-6.59, 7.7, 36.17], [-3.33, 7.7, 36.17], [-4.41, 6.16, 33.52], [-5.58, 9.06, 33.45], [-6.96, 8.1, 30.46], [-3.08, 7.47, 31.14], [-2.25, 4.63, 41.28], [1.01, 4.63, 41.32], [-0.07, 3.09, 38.75], [-1.16, 6.17, 38.76], [-2.24, 4.63, 36.17], [1.01, 4.63, 36.17], [-0.08, 3.09, 33.51], [-1.14, 6.05, 33.5], [-1.87, 4.23, 30.42], [1.09, 4.91, 31.28], [-4.42, 10.77, 41.28], [-5.5, 4.63, 41.32], [-2.24, 9.24, 38.75], [-7.67, 6.17, 38.76], [-4.42, 10.77, 36.17], [-5.5, 4.63, 36.17], [-2.25, 9.22, 33.63], [-7.65, 6.29, 33.48], [-4.41, 10.68, 31.1], [-5.74, 4.8, 31.19], [-0.07, 7.7, 41.28], [-1.16, 1.56, 41.32], [2.1, 6.17, 38.75], [-3.33, 3.09, 38.76], [-0.07, 7.7, 36.17], [-1.16, 1.56, 36.17], [2.11, 6.16, 33.78], [-3.25, 3.26, 33.45], [-0.07, 7.8, 31.09], [-1.23, 1.27, 31.26]], "largest_force_eV_per_A": 0.073}, "notes_on_the_results": {"warnings": ["Spin–orbit coupling may close or invert PbSe's gap, so its edges may be out by a few tenths of an eV.", "The Fermi level has reached r²SCAN's own conduction band, whose carriers hold it back, so the barriers are less sure. The edges are read just behind the relaxed atoms.", "The comparison with measurements had no search of the whole zone, and took every spin–orbit shift from r²SCAN, so it doesn't test how the edges of PbSe are found here."], "why_null": "Values of electron_barrier_eV, hole_barrier_eV and interface_dipole_eV that aren't known to be sound are left out."}, "run_times": ["structure search with the learned potential PET-MAD and D3 (106 atoms): 139 s on 16 vCPUs (AMD EPYC).", "r²SCAN+rVV10 potentials and edges of a bulk crystal in our DFT code (2 atoms): 4 s on 16 vCPUs (AMD EPYC).", "HSE06 band edges of a bulk crystal in our DFT code (2 atoms): 6 s on 16 vCPUs (AMD EPYC).", "r²SCAN+rVV10 relaxation of a slab in our DFT code, 3 runs (40 to 106 atoms): 81 to 686 s each on 16 vCPUs (Intel Xeon).", "r²SCAN+rVV10 single point of a slab in our DFT code, 3 runs (40 to 106 atoms): 91 to 1,119 s each on 16 vCPUs (Intel Xeon).", "HSE06 band edges of PbSe, at listed points and over the zone, in our DFT code (2 atoms): 9 s on 16 vCPUs (Intel Xeon).", "HSE06 band edges of PbSe over the zone, without and with spin–orbit coupling, each started from r²SCAN, in our DFT code (2 atoms): 41 s on 16 vCPUs (Intel Xeon)."]}